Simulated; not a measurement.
{"formula": "Ta3Ru5", "space_group": "Pbam", "property": "Bader charges", "method": {"name": "r²SCAN, with Bader's analysis of the density", "program": "our DFT code", "known_error": "In our tests on over 100 crystals, our DFT code's and VASP's mean charges of an element differed by 0.01 e in the median, and by about 0.3 e at most, in perchlorates, where our DFT code's match a calculation with all the electrons."}, "notes": ["Sites are numbered by element in the order of the structure's list, and are given only where an element's atoms differ by 0.05 e or more.", "A Bader charge is not an oxidation state: in a salt it's usually smaller, and in an alloy it also counts how the atoms share the space.", "Our own script averages the atoms' charges, and gives any maximum of the density on a bond between two like atoms of a non-metal or metalloid to those atoms.", "Electrons between the atoms, as in an electride, count as an atom's unless the density has a maximum there.", "The values leave out spin–orbit coupling."], "structure": {"cell": {"a": 5.407, "b": 10.481, "c": 4.298}, "sites": [["Ta", "2a", 0, 0, 0], ["Ta", "4h", 0.1507, 0.3578, 0.5], ["Ru", "2c", 0, 0.5, 0], ["Ru", "4g", 0.1276, 0.7642, 0], ["Ru", "4h", 0.1742, 0.1082, 0.5]], "relaxed_in": "r²SCAN", "starting_structure": "a guess, made by putting other elements into another crystal's structure, and relaxing or resizing it with learned potentials"}, "values": {"mean_charges_e": {"Ta": 1.38, "Ru": -0.83}, "charges_of_unlike_sites_e": {"Ru1": -0.85, "Ru2": -0.69, "Ru3": -0.96}, "mean_basin_volumes_Å3": {"Ta": 12.6, "Ru": 16.8}}, "ground_state": {"method": "r²SCAN", "program": "our DFT code", "energy_above_hull_meV_per_atom": 0, "magnetic_order": "none"}, "run_times": {"this_property": ["Our DFT code, r²SCAN single point with Bader charges (16 atoms, 378 k-points): 35 s on 16 vCPUs (Intel Xeon)."]}}